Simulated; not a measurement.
{"formula": "AcAg2O4", "space_group": "C2/c", "property": "orbital make-up of the electronic states", "method": {"name": "r²SCAN, with Löwdin's projections of the states", "program": "our DFT code", "known_error": "In our tests on 61 crystals, our DFT code and VASP agreed within 0.05 eV on a centre and 1 point on a share nine times in ten, but another choice of orbitals often changes a share by 10 to 60% of itself, and typically moves a centre by 0.1 eV, or by 0.3 for an early metal's d and 0.7 for a metal's p."}, "notes": ["Our DFT code projects the states on free atoms' orbitals, made orthogonal by Löwdin's method, and our own script averages over energy, so counts and shares are approximate.", "A shell's centre is the mean energy of the middle 80% of its filled states, over all its element's atoms, and its marks are the means around their 10% and 90% points. Its count includes its share of the bonds, so a formally empty shell has one too.", "What a shell has below the lowest energy that is counted, as in the 2s bands of N, O and F, is left out, so its count can be short.", "Energies are from the valence-band top, and states are counted down to −12 eV. A shell may have gaps between its marks, so its centre is a mean and needn't be a level. Weight in a distant band can pull a mark far out, and the centre too.", "The shares of the highest filled and the lowest empty state are means over any states that are degenerate with them. Those within 0.3 eV can differ, since a flatter band nearby can outweigh that state.", "The rest of the states lies in shells that aren't named, such as most elements' outer s, or in no orbital, as between the atoms. Most metals' empty p shells aren't projected on, so their neighbours' counts and shares take in part of that weight.", "The d shell of Ac is wide enough to take in part of the neighbours' states, so its weight in the filled states can be too high.", "The f shell of Ac is empty in the free atom, so its count is mixed in from other states, and its weight in the filled states depends much on the projection.", "The values leave out spin–orbit coupling.", "The remaining notes are on the crystal's structure and ground state.", "r²SCAN can choose the wrong magnetic order, or give one to a crystal that really has none."], "caution": "The crystal's structure or ground state is in some doubt; see the notes after the results.", "structure": {"cell": {"a": 8.664, "b": 10.515, "c": 6.174, "beta": 133.64}, "sites": [["Ag", "4a", 0, 0, 0], ["Ag", "4c", 0.25, 0.25, 0], ["Ac", "4e", 0, 0.3756, 0.25], ["O", "8f", 0.1563, 0.1795, 0.1974], ["O", "8f", 0.2081, 0.4239, 0.093]], "relaxed_in": "r²SCAN", "starting_structure": "a guess, made by putting other elements into another crystal's structure, and relaxing or resizing it with learned potentials"}, "values": {"filled_shells": {"Ag 4d": {"electrons_per_atom": 9.2, "centre_eV": -4.35, "lower_mark_eV": -6.1, "upper_mark_eV": -1.9}, "Ac 6d": {"electrons_per_atom": 1.0, "centre_eV": -3.45, "lower_mark_eV": -5.9, "upper_mark_eV": -1.5}, "Ac 5f": {"electrons_per_atom": 0.4, "centre_eV": -2.98, "lower_mark_eV": -5.6, "upper_mark_eV": -1.3}, "O 2p": {"electrons_per_atom": 4.8, "centre_eV": -2.96, "lower_mark_eV": -5.8, "upper_mark_eV": -1.2}}, "shares_within_0.3_eV_of_the_valence_band_top_percent": {"O 2p": 56, "Ag 4d": 35, "Ac 6d": 3, "Ac 5f": 1, "the rest": 5}, "shares_within_0.3_eV_of_the_conduction_band_bottom_percent": {"O 2p": 51, "Ag 4d": 37, "Ac 6d": 4, "Ac 5f": 1, "the rest": 6}, "shares_of_the_highest_filled_state_percent": {"O 2p": 54, "Ag 4d": 34, "Ac 6d": 5, "the rest": 6}, "shares_of_the_lowest_empty_state_percent": {"O 2p": 50, "Ag 4d": 36, "Ac 6d": 3, "Ac 5f": 2, "the rest": 9}}, "ground_state": {"method": "r²SCAN", "program": "our DFT code", "energy_above_hull_meV_per_atom": 0, "magnetic_order": "antiferromagnetic"}, "notes_on_the_results": {"notes": ["The remaining notes are on the crystal's structure and ground state.", "Without a U, the gap in r²SCAN of a compound with moments on an open d shell can be several times too narrow."]}, "run_times": {"this_property": ["Our DFT code, r²SCAN single point with density of states (14 atoms, 6×6×6 k-mesh, 11×11×11 k-mesh for the density of states, spin-polarised): 2.4 min on 16 vCPUs (AMD EPYC)."]}}